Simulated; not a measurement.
{"material": "P-3m1 BaMg₂P₂(0001) on I-42m Cu₂HgGeS₄(110)", "family": "junctions of semiconductors and insulators", "design": {"substrate": "Cu2HgGeS4", "film": "BaMg2P2", "fit": 1}, "method": "One abrupt interface between two stoichiometric slabs in vacuum, at 0 K, with the film strained to the substrate. Indices are on the axes of each space group's standard setting. Each crystal was relaxed beforehand in r²SCAN+rVV10 in VASP. The learned potential PET-MAD ranked its faces and endings, and with D3 chose the arrangement, and but for magnetic metals and some other magnets set the film's thinning and inner displacements and each slab's far face, which DFT holds as they are. r²SCAN+rVV10 in our DFT code (PAW, 480 eV, dipole correction) relaxed up to 6 Å on each side of the interface, and the same atoms of each slab alone, for up to three pairs of endings. The values are those of the pair with the highest work of separation less the cost of its two cuts, which is the potential's less what the bare slabs gain in DFT. Band edges are those of the unstrained bulk crystals in HSE06, plus any spin–orbit shift from r²SCAN in VASP, lined up by the atoms' potentials in each slab's middle, and followed to the interface along any field there.", "check_against_measurements": {"summary": "The valence offsets were compared with published measurements on 103 pairs, whatever face was measured, and the conduction offsets on 40, many of them derived from measured gaps. They were 0.91 and 0.93 eV off (root mean square). Half of the valence offsets were within 0.38 eV, but 19 missed by over 1 eV, and the worst by 3.9 eV. Sorted afterwards, those with a face that is said to be made neutral by a partly filled plane, or with a warning of a field, did no better than predicting no change, and those with a gap of over 6 eV were about 1.2 eV off. The work and the dipole are unchecked. About a fifth of the library was added after this comparison: most of its magnets, ordered alloys and semimetals, every crystal of over 24 atoms, and those with Pr, Nd or a noble gas.", "properties": {"valence offset": {"bar": "missed, with a mean error in a change of 0.92 eV, against a bar of 0.35 and 1.76 for predicting no change", "least_change_taken_as_resolved": "0.95 eV"}, "conduction offset": {"bar": "missed, with a mean error in a change of 0.70 eV, against a bar of 0.35 and 1.42 for predicting no change", "least_change_taken_as_resolved": "0.95 eV"}}}, "known_limit": "Our DFT code often warns that a k-mesh, which is shifted off Γ, lacks the crystal's symmetry. For 107 bulk crystals with that warning, the HSE06 gaps were within 0.1 eV of VASP's. Its effect on the slabs is untested.", "warnings": ["Spin–orbit coupling may close or invert Cu₂HgGeS₄'s gap, which these edges don't allow for, so they may be out by a few tenths of an eV.", "Nothing tests how far the two crystals would react in time, or whether this interface could be grown. Other faces, endings or oxygen contents can give very different values."], "caution": "Some of these results are doubtful; see the notes after them.", "substrate": {"formula": "Cu2HgGeS4", "space_group": "I-42m", "lattice_lengths_A": [5.491, 5.491, 10.44], "face": "(110)", "cells_in_the_ending": 1, "outer_planes_before_relaxing": "CuS, HgGeS₂ at 1.9 Å (the cut goes through a plane of Cu₂S₂, and leaves it partly filled, with CuS)", "on_the_relaxed_bare_face": "each element's outermost atom lies at a depth of 0.0 Å for S, 0.8 Å for Cu, 1.9 Å for Ge and 2.4 Å for Hg", "hse06_gap_eV": 1.08, "r2scan_rvv10_gap_without_spin_orbit_coupling_eV": 0.31, "spin_orbit_coupling_included": true, "bare_ionisation_energy_eV": 6.08, "bare_electron_affinity_eV": 5.0}, "film": {"formula": "BaMg2P2", "space_group": "P-3m1", "lattice_lengths_A": [4.35, 4.35, 7.578], "face": "(0001)", "cells_in_the_ending": 1, "outer_planes_before_relaxing": "Mg, P at 0.8 Å, Ba at 2.9 Å", "on_the_relaxed_bare_face": "each element's outermost atom lies at a depth of 0.0 Å for Mg, 0.5 Å for P and 2.6 Å for Ba", "note": "The lattice lengths are the unstrained crystal's, and the bare levels the strained film's.", "hse06_gap_eV": 1.76, "r2scan_rvv10_gap_without_spin_orbit_coupling_eV": 1.44, "spin_orbit_coupling_included": true, "bare_ionisation_energy_eV": 4.72, "bare_electron_affinity_eV": 2.96}, "fit": "7 cells of BaMg₂P₂(0001) on 3 of Cu₂HgGeS₄(110), with [1-100] along [1-10], in 121.6 Å² and 249 atoms; the film is strained by +3.1% and +2.9% in the plane and −1.5% along its normal", "values": {"valence_offset_eV": -0.03, "conduction_offset_eV": 0.64, "work_of_separation_J_per_m2": 0.87, "shortest_distance_across_A": 2.13, "interface_dipole_eV": -1.4, "alignment": "between types I and II, as the two valence edges are nearly level"}, "standard_errors": {}, "definitions": {"valence_offset_eV": "The film's valence edge less the substrate's.", "conduction_offset_eV": "The film's conduction edge less the substrate's.", "work_of_separation_J_per_m2": "The energy to part the interface into two relaxed slabs, with the film still strained.", "shortest_distance_across_A": "The shortest distance between an atom of the substrate and one of the film.", "interface_dipole_eV": "How far joining raises the film's levels against the substrate's, from where a common vacuum level puts them."}, "search": ["the learned potential PET-MAD, with D3's dispersion, relaxed 32 placings, and has a work of separation of 0.88 J/m² for this one", "Cu₂HgGeS₄ ends, before relaxing and in one cell of its face, in CuS, HgGeS₂ at 1.9 Å (the cut goes through a plane of Cu₂S₂, and leaves it partly filled, with CuS)", "BaMg₂P₂ ends, before relaxing and in one cell of its face, in Mg, P at 0.8 Å, Ba at 2.9 Å"], "other_endings": [], "bonding": "shortest distance across 2.13 Å (P–Cu, the film's atom first); contacts within 1.17 times their covalent radii and 0.7 Å of both atoms' shortest: P–Cu 2.5 per nm² at 2.13–2.22 Å, Mg–S 4.1 per nm² at 2.45–2.79 Å, P–Hg 0.8 per nm² at 2.58 Å, Mg–Cu 2.5 per nm² at 2.67–2.80 Å, Mg–Hg 0.8 per nm² at 3.15 Å", "structure": {"cell_A": [[4.635, 6.231, 0.0], [-14.882, 6.231, 0.0], [0.0, 0.0, 60.48]], "symbols": "Cu S Hg Ge S S S Cu Cu S Hg Ge S S S Cu Cu S Hg Ge S S S Cu Cu S Hg Ge S S S Cu Cu S Hg Ge S S S Cu Cu S Hg Ge S S S Cu Cu S Hg Ge S S S Cu Cu S Hg Ge S S S Cu Cu S Hg Ge S S S Cu Cu S Hg Ge S S S Cu Cu S Hg Ge S S S Cu Cu S Hg Ge S S S Cu Cu S Hg Ge S S S Cu Cu S Hg Ge S S S Cu Cu S Hg Ge S S S Cu Cu S Hg Ge S S S Cu Cu S Hg Ge S S S Cu Cu S Hg Ge S S S Cu Mg P Ba P Mg Mg P Ba P Mg Mg P Ba P Mg Mg P Ba P Mg Mg P Ba P Mg Mg P Ba P Mg Mg P Ba P Mg Mg P Ba P Mg Mg P Ba P Mg Mg P Ba P Mg Mg P Ba P Mg Mg P Ba P Mg Mg P Ba P Mg Mg P Ba P Mg Mg P Ba P Mg Mg P Ba P Mg Mg P Ba P Mg Mg P Ba P Mg Mg P Ba P Mg Mg P Ba P Mg Mg P Ba P Mg", "substrate_atoms": 144, "positions_from_the_learned_potential_A": [[-4.66, 6.71, 8.45], [-2.72, 6.94, 7.66], [-5.64, 9.33, 10.06], [-8.43, 6.24, 9.54], [-6.25, 6.87, 9.84], [-8.1, 4.01, 9.54], [-2.96, 7.06, 11.41], [-9.38, 9.37, 11.57], [-11.56, 6.19, 11.69], [-7.22, 10.18, 11.83], [-8.38, 6.23, 13.58], [-6.06, 9.35, 13.58], [-8.52, 3.67, 13.58], [-5.97, 7.1, 13.58], [-7.19, 10.19, 15.32], [-5.12, 6.23, 15.52], [-9.31, 9.35, 15.52], [-3.01, 7.08, 15.71], [-6.06, 9.35, 17.46], [-8.38, 6.23, 17.46], [-6.2, 6.79, 17.46], [-8.28, 3.98, 17.46], [-3.01, 7.08, 19.21], [-9.31, 9.35, 19.4], [-5.12, 6.23, 19.4], [-7.19, 10.19, 19.59], [-8.38, 6.23, 21.34], [-6.06, 9.35, 21.34], [-8.52, 3.67, 21.34], [-5.97, 7.1, 21.34], [-7.19, 10.19, 23.09], [-5.12, 6.23, 23.28], [-9.31, 9.35, 23.28], [-3.01, 7.08, 23.48], [-6.06, 9.35, 25.22], [-8.38, 6.23, 25.22], [-6.2, 6.79, 25.22], [-8.28, 3.98, 25.22], [-3.05, 7.03, 27.0], [-9.35, 9.32, 27.21], [-11.59, 6.24, 27.21], [-7.23, 10.19, 27.28], [-9.11, 6.42, 29.68], [-6.02, 9.32, 28.98], [-8.57, 3.81, 28.89], [-5.94, 7.14, 29.36], [-6.95, 10.24, 30.76], [-7.88, 3.33, 30.95], [-11.17, 6.71, 8.45], [-9.23, 6.94, 7.66], [-12.14, 9.33, 10.06], [4.58, 6.24, 9.54], [-12.76, 6.87, 9.84], [-9.97, 10.24, 9.54], [-9.47, 7.06, 11.41], [-1.0, 3.14, 11.57], [1.45, 6.19, 11.69], [1.16, 3.95, 11.83], [-14.88, 6.23, 13.58], [-12.56, 9.35, 13.58], [-10.39, 9.9, 13.58], [-12.47, 7.1, 13.58], [1.18, 3.96, 15.32], [-11.63, 6.23, 15.52], [-0.94, 3.12, 15.52], [-9.51, 7.08, 15.71], [-12.56, 9.35, 17.46], [-14.88, 6.23, 17.46], [-12.7, 6.79, 17.46], [-10.16, 10.22, 17.46], [-9.51, 7.08, 19.21], [-0.94, 3.12, 19.4], [-11.63, 6.23, 19.4], [1.18, 3.96, 19.59], [0.0, 0.0, 21.34], [-12.56, 9.35, 21.34], [-10.39, 9.9, 21.34], [-12.47, 7.1, 21.34], [1.18, 3.96, 23.09], [-11.63, 6.23, 23.28], [-0.94, 3.12, 23.28], [-9.51, 7.08, 23.48], [-12.56, 9.35, 25.22], [0.0, 0.0, 25.22], [-12.7, 6.79, 25.22], [-10.16, 10.22, 25.22], [-9.47, 7.06, 26.99], [-0.95, 3.15, 27.22], [1.38, 6.29, 27.2], [1.18, 4.0, 27.27], [-14.5, 6.08, 28.81], [2.34, 3.22, 29.03], [-10.35, 9.92, 29.19], [-12.36, 7.22, 29.23], [1.17, 3.97, 30.72], [-7.49, 7.84, 31.04], [1.84, 6.71, 8.45], [-0.85, 0.71, 7.66], [-3.77, 3.1, 10.06], [-1.93, 6.24, 9.54], [0.25, 6.87, 9.84], [-1.59, 4.01, 9.54], [-1.09, 0.83, 11.41], [-2.87, 9.37, 11.57], [-5.05, 6.19, 11.69], [-5.35, 3.95, 11.83], [-1.87, 6.23, 13.58], [-4.19, 3.12, 13.58], [-2.01, 3.67, 13.58], [0.54, 7.1, 13.58], [-5.32, 3.96, 15.32], [1.38, 6.23, 15.52], [-2.81, 9.35, 15.52], [-1.14, 0.84, 15.71], [-4.19, 3.12, 17.46], [-1.87, 6.23, 17.46], [0.31, 6.79, 17.46], [-1.78, 3.98, 17.46], [-1.14, 0.84, 19.21], [-7.44, 3.12, 19.4], [1.38, 6.23, 19.4], [-5.32, 3.96, 19.59], [-1.87, 6.23, 21.34], [-4.19, 3.12, 21.34], [-2.01, 3.67, 21.34], [0.54, 7.1, 21.34], [-5.32, 3.96, 23.09], [1.38, 6.23, 23.28], [-7.44, 3.12, 23.28], [-1.14, 0.84, 23.48], [-4.19, 3.12, 25.22], [-1.87, 6.23, 25.22], [0.31, 6.79, 25.22], [-1.78, 3.98, 25.22], [-1.11, 0.86, 26.99], [-2.76, 9.28, 27.12], [-5.29, 6.27, 27.31], [-5.32, 3.97, 27.24], [-1.5, 6.09, 28.76], [-4.33, 3.08, 29.04], [-2.08, 3.66, 29.19], [0.67, 7.11, 29.23], [-5.61, 3.92, 30.55], [-0.89, 2.83, 30.92], [-0.73, 2.16, 52.82], [-13.04, 8.1, 52.31], [-9.95, 12.25, 50.18], [-0.73, 2.16, 48.14], [-13.04, 8.1, 47.39], [-0.73, 2.16, 45.55], [-13.04, 8.1, 44.8], [-9.95, 12.25, 42.74], [-0.73, 2.16, 40.68], [-13.04, 8.1, 39.93], [-0.73, 2.16, 38.08], [-13.04, 8.1, 37.33], [-9.98, 12.27, 35.2], [-0.86, 2.04, 32.99], [-13.0, 8.2, 32.39], [-4.32, 4.83, 52.82], [-1.75, 4.54, 52.31], [-3.3, 2.46, 50.18], [-4.32, 4.83, 48.14], [-1.75, 4.54, 47.39], [-4.32, 4.83, 45.55], [-1.75, 4.54, 44.8], [-3.3, 2.46, 42.74], [-4.32, 4.83, 40.68], [-1.75, 4.54, 39.93], [-4.32, 4.83, 38.08], [-1.75, 4.54, 37.33], [-3.29, 2.42, 35.29], [-4.28, 4.85, 33.51], [-1.86, 4.6, 32.7], [-0.21, 6.61, 52.82], [2.36, 6.32, 52.31], [0.82, 4.24, 50.18], [-0.21, 6.61, 48.14], [2.36, 6.32, 47.39], [-0.21, 6.61, 45.55], [2.36, 6.32, 44.8], [0.82, 4.24, 42.74], [-0.21, 6.61, 40.68], [2.36, 6.32, 39.93], [-0.21, 6.61, 38.08], [2.36, 6.32, 37.33], [0.85, 4.22, 35.28], [-0.23, 6.54, 33.3], [2.18, 6.06, 32.39], [-7.91, 7.5, 52.82], [-5.34, 7.21, 52.31], [-6.89, 5.13, 50.18], [-7.91, 7.5, 48.14], [-5.34, 7.21, 47.39], [-7.91, 7.5, 45.55], [-5.34, 7.21, 44.8], [-6.89, 5.13, 42.74], [-7.91, 7.5, 40.68], [-5.34, 7.21, 39.93], [-7.91, 7.5, 38.08], [-5.34, 7.21, 37.33], [-6.91, 5.14, 35.21], [-7.94, 7.45, 33.17], [-5.23, 7.07, 32.38], [-3.8, 9.29, 52.82], [-5.86, 2.75, 52.31], [-2.77, 6.91, 50.18], [-3.8, 9.28, 48.14], [-5.86, 2.76, 47.39], [-3.8, 9.28, 45.55], [-5.86, 2.76, 44.8], [-2.77, 6.91, 42.74], [-3.8, 9.28, 40.68], [-5.86, 2.76, 39.93], [-3.8, 9.28, 38.08], [-5.86, 2.76, 37.33], [-2.78, 6.95, 35.31], [-3.77, 9.23, 33.06], [-5.68, 2.67, 32.62], [-11.5, 10.18, 52.82], [-8.93, 9.88, 52.31], [-10.48, 7.8, 50.18], [-11.5, 10.17, 48.14], [-8.93, 9.88, 47.39], [-11.5, 10.17, 45.55], [-8.93, 9.88, 44.8], [-10.48, 7.8, 42.74], [-11.5, 10.17, 40.68], [-8.93, 9.88, 39.93], [-11.5, 10.17, 38.08], [-8.93, 9.88, 37.33], [-10.47, 7.81, 35.21], [-11.43, 10.16, 33.34], [-8.96, 9.97, 32.42], [-12.02, 5.72, 52.82], [-9.46, 5.43, 52.31], [-6.36, 9.58, 50.18], [-12.02, 5.72, 48.14], [-9.45, 5.43, 47.39], [-12.02, 5.72, 45.55], [-9.45, 5.43, 44.8], [-6.36, 9.58, 42.74], [-12.02, 5.72, 40.68], [-9.45, 5.43, 39.93], [-12.02, 5.72, 38.08], [-9.45, 5.43, 37.33], [-6.39, 9.61, 35.19], [-12.11, 5.83, 33.35], [-9.74, 5.37, 32.28]], "relaxed_positions_A": [[-4.66, 6.71, 8.45], [-2.72, 6.94, 7.66], [-5.64, 9.33, 10.06], [-8.43, 6.24, 9.54], [-6.25, 6.87, 9.84], [-8.1, 4.01, 9.54], [-2.96, 7.06, 11.41], [-9.38, 9.37, 11.57], [-11.56, 6.19, 11.69], [-7.22, 10.18, 11.83], [-8.38, 6.23, 13.58], [-6.06, 9.35, 13.58], [-8.52, 3.67, 13.58], [-5.97, 7.1, 13.58], [-7.19, 10.19, 15.32], [-5.12, 6.23, 15.52], [-9.31, 9.35, 15.52], [-3.01, 7.08, 15.71], [-6.06, 9.35, 17.46], [-8.38, 6.23, 17.46], [-6.2, 6.79, 17.46], [-8.28, 3.98, 17.46], [-3.01, 7.08, 19.21], [-9.31, 9.35, 19.4], [-5.12, 6.23, 19.4], [-7.19, 10.19, 19.59], [-8.38, 6.23, 21.34], [-6.06, 9.35, 21.34], [-8.52, 3.67, 21.34], [-5.97, 7.1, 21.34], [-7.19, 10.19, 23.09], [-5.12, 6.23, 23.28], [-9.31, 9.35, 23.28], [-3.01, 7.08, 23.48], [-6.06, 9.35, 25.22], [-8.38, 6.23, 25.22], [-6.2, 6.79, 25.22], [-8.28, 3.98, 25.22], [-2.99, 7.08, 27.01], [-9.34, 9.29, 27.21], [-11.53, 6.32, 27.19], [-7.25, 10.24, 27.24], [-8.15, 6.2, 30.13], [-6.07, 9.37, 28.92], [-8.58, 3.87, 28.94], [-5.86, 7.16, 29.18], [-7.07, 10.37, 30.64], [-7.92, 3.22, 30.98], [-11.17, 6.71, 8.45], [-9.23, 6.94, 7.66], [-12.14, 9.33, 10.06], [4.58, 6.24, 9.54], [-12.76, 6.87, 9.84], [-9.97, 10.24, 9.54], [-9.47, 7.06, 11.41], [-1.0, 3.14, 11.57], [1.45, 6.19, 11.69], [1.16, 3.95, 11.83], [-14.88, 6.23, 13.58], [-12.56, 9.35, 13.58], [-10.39, 9.9, 13.58], [-12.47, 7.1, 13.58], [1.18, 3.96, 15.32], [-11.63, 6.23, 15.52], [-0.94, 3.12, 15.52], [-9.51, 7.08, 15.71], [-12.56, 9.35, 17.46], [-14.88, 6.23, 17.46], [-12.7, 6.79, 17.46], [-10.16, 10.22, 17.46], [-9.51, 7.08, 19.21], [-0.94, 3.12, 19.4], [-11.63, 6.23, 19.4], [1.18, 3.96, 19.59], [0.0, 0.0, 21.34], [-12.56, 9.35, 21.34], [-10.39, 9.9, 21.34], [-12.47, 7.1, 21.34], [1.18, 3.96, 23.09], [-11.63, 6.23, 23.28], [-0.94, 3.12, 23.28], [-9.51, 7.08, 23.48], [-12.56, 9.35, 25.22], [0.0, 0.0, 25.22], [-12.7, 6.79, 25.22], [-10.16, 10.22, 25.22], [-9.36, 7.01, 27.09], [-0.96, 3.17, 27.22], [1.37, 6.3, 27.2], [1.19, 4.0, 27.28], [-14.47, 6.18, 28.79], [2.34, 3.25, 29.05], [-10.34, 9.99, 29.23], [-12.3, 7.24, 29.22], [1.11, 3.95, 30.71], [-7.52, 8.59, 31.78], [1.84, 6.71, 8.45], [-0.85, 0.71, 7.66], [-3.77, 3.1, 10.06], [-1.93, 6.24, 9.54], [0.25, 6.87, 9.84], [-1.59, 4.01, 9.54], [-1.09, 0.83, 11.41], [-2.87, 9.37, 11.57], [-5.05, 6.19, 11.69], [-5.35, 3.95, 11.83], [-1.87, 6.23, 13.58], [-4.19, 3.12, 13.58], [-2.01, 3.67, 13.58], [0.54, 7.1, 13.58], [-5.32, 3.96, 15.32], [1.38, 6.23, 15.52], [-2.81, 9.35, 15.52], [-1.14, 0.84, 15.71], [-4.19, 3.12, 17.46], [-1.87, 6.23, 17.46], [0.31, 6.79, 17.46], [-1.78, 3.98, 17.46], [-1.14, 0.84, 19.21], [-7.44, 3.12, 19.4], [1.38, 6.23, 19.4], [-5.32, 3.96, 19.59], [-1.87, 6.23, 21.34], [-4.19, 3.12, 21.34], [-2.01, 3.67, 21.34], [0.54, 7.1, 21.34], [-5.32, 3.96, 23.09], [1.38, 6.23, 23.28], [-7.44, 3.12, 23.28], [-1.14, 0.84, 23.48], [-4.19, 3.12, 25.22], [-1.87, 6.23, 25.22], [0.31, 6.79, 25.22], [-1.78, 3.98, 25.22], [-1.12, 0.87, 27.0], [-2.78, 9.35, 27.14], [-5.17, 6.29, 27.21], [-5.31, 4.0, 27.25], [-1.5, 6.02, 28.78], [-4.34, 3.08, 29.04], [-2.09, 3.63, 29.22], [0.65, 7.11, 29.22], [-5.64, 3.89, 30.58], [-0.9, 2.73, 30.91], [-0.87, 1.98, 52.82], [-13.18, 7.91, 52.31], [-10.09, 12.06, 50.18], [-0.87, 1.98, 48.14], [-13.18, 7.91, 47.39], [-0.87, 1.98, 45.54], [-13.18, 7.91, 44.79], [-10.09, 12.06, 42.74], [-0.87, 1.98, 40.68], [-13.18, 7.91, 39.93], [-0.87, 1.98, 38.08], [-13.18, 7.91, 37.33], [-10.13, 12.14, 35.28], [-0.95, 1.87, 32.95], [-13.13, 8.13, 32.38], [-4.46, 4.65, 52.82], [-1.89, 4.35, 52.31], [-3.43, 2.27, 50.18], [-4.46, 4.65, 48.14], [-1.89, 4.35, 47.39], [-4.46, 4.65, 45.54], [-1.89, 4.35, 44.79], [-3.43, 2.27, 42.74], [-4.46, 4.65, 40.68], [-1.89, 4.35, 39.93], [-4.46, 4.65, 38.08], [-1.89, 4.35, 37.33], [-3.4, 2.21, 35.31], [-4.37, 4.61, 33.58], [-1.98, 4.42, 32.67], [-0.35, 6.43, 52.82], [2.22, 6.13, 52.31], [0.68, 4.05, 50.18], [-0.34, 6.43, 48.14], [2.22, 6.13, 47.39], [-0.34, 6.43, 45.54], [2.22, 6.13, 44.79], [0.68, 4.05, 42.74], [-0.34, 6.43, 40.68], [2.22, 6.13, 39.93], [-0.34, 6.43, 38.08], [2.22, 6.13, 37.33], [0.69, 4.05, 35.3], [-0.38, 6.37, 33.29], [2.03, 5.93, 32.38], [-8.05, 7.32, 52.82], [-5.48, 7.02, 52.31], [-7.02, 4.94, 50.18], [-8.05, 7.32, 48.14], [-5.48, 7.02, 47.39], [-8.05, 7.32, 45.54], [-5.48, 7.02, 44.79], [-7.02, 4.94, 42.74], [-8.05, 7.32, 40.68], [-5.48, 7.02, 39.93], [-8.05, 7.32, 38.08], [-5.48, 7.02, 37.33], [-7.01, 4.87, 35.26], [-8.02, 6.72, 32.66], [-5.23, 6.65, 32.23], [-3.94, 9.1, 52.82], [-6.0, 2.57, 52.31], [-2.91, 6.72, 50.18], [-3.93, 9.1, 48.14], [-6.0, 2.57, 47.39], [-3.93, 9.1, 45.54], [-6.0, 2.57, 44.79], [-2.91, 6.72, 42.74], [-3.93, 9.1, 40.68], [-6.0, 2.57, 39.93], [-3.93, 9.1, 38.08], [-6.0, 2.57, 37.33], [-2.9, 6.75, 35.32], [-4.0, 8.94, 33.03], [-5.74, 2.5, 32.59], [-11.64, 9.99, 52.82], [-9.07, 9.69, 52.31], [-10.61, 7.61, 50.18], [-11.64, 9.99, 48.14], [-9.07, 9.69, 47.39], [-11.64, 9.99, 45.54], [-9.07, 9.69, 44.79], [-10.61, 7.61, 42.74], [-11.64, 9.99, 40.68], [-9.07, 9.69, 39.93], [-11.64, 9.99, 38.08], [-9.07, 9.69, 37.33], [-10.6, 7.65, 35.17], [-11.59, 10.05, 33.39], [-9.45, 10.48, 32.11], [-12.16, 5.54, 52.82], [-9.59, 5.24, 52.31], [-6.5, 9.39, 50.18], [-12.16, 5.54, 48.14], [-9.59, 5.24, 47.39], [-12.16, 5.54, 45.54], [-9.59, 5.24, 44.79], [-6.5, 9.39, 42.74], [-12.16, 5.54, 40.68], [-9.59, 5.24, 39.93], [-12.16, 5.54, 38.08], [-9.59, 5.24, 37.33], [-6.54, 9.44, 35.27], [-12.29, 5.72, 33.35], [-10.01, 4.9, 32.32]], "largest_force_eV_per_A": 0.018}, "notes_on_the_results": {"warnings": ["Cu₂HgGeS₄'s bare levels, and so the dipole, are those of its partly filled plane, and may be far from a real surface's. So may the line-up, where the crystals hardly bond.", "The joined cell has rearranged, moving an atom of Cu in Cu₂HgGeS₄ by 2.1 Å, and another search could end elsewhere.", "The crystals have begun to react or mix, and the values include that. These atoms have lost at least half of their shortest bonds to their own crystal, and are bonded to the other: 1 Cu of Cu₂HgGeS₄ (from S to P)."]}, "run_times": ["structure search with the learned potential PET-MAD and D3 (249 atoms): 615 s on 16 vCPUs (AMD EPYC).", "r²SCAN+rVV10 potentials and edges of a bulk crystal in our DFT code, 2 runs (5 to 8 atoms): 4 to 6 s each on 16 vCPUs (AMD EPYC).", "HSE06 band edges of a bulk crystal in our DFT code, 2 runs (5 to 8 atoms): 8 to 14 s each on 16 vCPUs (AMD EPYC).", "r²SCAN+rVV10 relaxation of a slab in our DFT code, 4 runs (105 to 249 atoms): 34 to 3,617 s each on 16 vCPUs (AMD EPYC, Intel Xeon).", "r²SCAN+rVV10 single point of a slab in our DFT code (249 atoms): 828 s on 60 vCPUs (Intel Xeon).", "r²SCAN+rVV10 single point of a slab in our DFT code, 2 runs (105 to 144 atoms): 78 to 175 s each on 16 vCPUs (AMD EPYC)."]}